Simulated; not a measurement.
{"subject": "Diffusion of W along the coincidence interface of Rh(111) with Al-terminated α-Al2O3(0001)", "series": ["Solutes and the host's own atoms diffusing along the coincidence interface of Rh(111) with Al-terminated α-Al2O3(0001), in which the moving element changes", "Diffusion of W along interfaces of Rh (fcc), in which the liner or cap changes"], "method": "Plane-wave PAW r²SCAN, at a cutoff of 540 eV, with no spin–orbit coupling, zero-point energy, tunnelling or entropy. The periodic cell has 164 sites and one defect, 9.3 Å from its images. Its size is fixed, as are the atoms at its second interface, 15.2 Å away through the Rh and 9.7 Å on the other side. The perfect crystal's cell has 108 sites, and meshes that are about as dense. A learned potential proposed the defect's forms and the hops between them, some of several atoms at once, from 4.5 Å into the Rh, where heights are negative, to 1.0 Å beyond the interface. The guest wasn't tried on the sites of the Al2O3 or inside that, where it may lie lower. An optimiser of ours then relaxed on r²SCAN's forces the forms that might be lowest, and the forms and saddles of the lowest routes, aiming at 0.03 eV/Å, on 6 k-points and with a Gaussian smearing of 0.25 eV. Those runs had no spin. It passed by those of the host's hops that the potential, corrected by the case's DFT results, put about 0.3 eV or more under their route's top. Hops in which atoms pass from site to site in a ring round the cell were left out. Each relaxed hop was traced from end to end, in steps that move no atom by more than about 1 Å, so a short one may have no points but its ends and its top. No frequencies were calculated. Each energy is a single point on 33 k-points, with a search for lower electronic states, extrapolated from a smearing of 0.15 eV. There the program solves a few k-points and interpolates to the rest, and the search's trials take a coarser mesh. The other methods are such single points on r²SCAN's deciding structures, on 33 k-points, scaled to their own volume of Rh: PBEsol (510 eV, lengths × 0.9943) and RPBE (510 eV, lengths × 1.0142). Lengths, charges and moments are r²SCAN's. A route is a chain of hops that carries W on without end, at least partly along the named direction, and its migration barrier is its highest point over that defect's lowest form. A guest and its vacancy or extra atom travel together, within about half the cell's width, so routes on which they part are left out. Each activation energy counts from the lowest state in its own cell, so where the interface binds the mover it can have a higher one than the crystal and still carry more. An activation energy adds the cost of forming that defect from the lowest state of W in the same cell, with the host's atoms taken from or given to the perfect crystal.", "known_errors": "In random cases without a gap, a second search, twice as hard and on another potential, changed the easiest direction's value by 0.03 eV on average (2% of the mean value), and by over 0.1 eV in 4 of 32, and the other direction's by 0.02 eV on average (1% of the mean value), and by over 0.1 eV in 3 of 32. In tests, mostly of metals' grain boundaries, a new search in a cell of about twice the area changed the easiest direction's value by 0.15 eV on average (8% of the mean value), and by over 0.1 eV in 7 of 12, and the other direction's by 0.13 eV on average (6% of the mean value), and by over 0.1 eV in 3 of 11. One ordered boundary or interface at 0 K isn't a real one, which is more disordered and has many routes.", "lab_check": "This sort missed its lab check, of activation energies along wires' interfaces. Differences between liners or caps were off by 0.39 eV, or 128% of their measured size. Real liners and caps are often amorphous, and ours are crystals.", "clean_interface": {"method": "r²SCAN", "surface_cells_of_wire_and_partner": [3, 1], "angle_between_their_shortest_lattice_vectors_deg": 30.0, "wire_strain_percent": 0, "partner_principal_strains_percent": [-2.2, -2.2], "wire_thickness_A": 15.2, "partner_thickness_A": 9.7, "wire_atoms_in_a_full_layer": 12, "wire_atoms_added_at_the_interface": 0, "wires_outer_layers": [{"atoms": 12, "spacing_from_the_partners_first_layer_A": 1.94}], "pairs_across_the_interface": {"Rh-Al": {"shortest_A": 2.54, "within_3.16_A": {"pairs_per_nm2": 16.0, "mean_A": 2.54}}, "Rh-O": {"shortest_A": 2.33, "within_2.5_A": {"pairs_per_nm2": 16.0, "mean_A": 2.33}}}, "work_of_separation_J_m2": 1.43, "work_of_parting_one_layer_within_the_wire_J_m2": 4.7, "found_by": "learned potentials' searches over translations and the number of the wire's atoms, with the lowest forms relaxed in r²SCAN. The orientation and termination were chosen, and the interface was kept sharp.", "works_between_the_materials": "They're of this form in a slab with the oxide's far face bare, since a second interface raises them."}, "in_the_perfect_crystal": [{"defect": "W on a site", "searched": {"PET-MAD": {"starts": 5, "forms": 1}, "r²SCAN": {"forms": 1}}, "forms": [{"form": "A", "W": {"neighbours_A": {"Rh": [2.67, 2.67, 2.67, 2.67, 2.67, 2.67, 2.67, 2.67, 2.67, 2.67, 2.67, 2.67]}, "next_atom_beyond_those_A": 3.8, "Voronoi_volume_A3": 13.5, "from_the_nearest_Rh_site_A": 0.0, "Bader_charge_e": 1.19}, "over_the_lowest_form_eV": {"r²SCAN": 0.0}}], "lowest_form_over_the_lowest_state_of_W_here_eV": {"r²SCAN": 0.0, "PBEsol": 0.0, "RPBE": 0.0}}, {"defect": "W in place of Rh, with one Rh vacancy", "searched": {"PET-MAD": {"starts": 20, "forms": 6, "paths": 12}, "r²SCAN": {"forms": 3, "paths": 1}}, "forms": [{"form": "A", "W": {"neighbours_A": {"Rh": [2.65, 2.65, 2.65, 2.65, 2.67, 2.67, 2.68, 2.69, 2.69, 2.69, 2.69, 2.72]}, "next_atom_beyond_those_A": 3.78, "Voronoi_volume_A3": 13.5, "from_the_nearest_Rh_site_A": 0.04, "Bader_charge_e": 1.2}, "emptiest_Rh_site_before_it_was_emptied": {"neighbours_A": {"Rh": [2.69, 2.69, 2.69, 2.69, 2.69, 2.69, 2.69, 2.69, 2.69, 2.69, 2.69, 2.69]}, "next_atom_beyond_those_A": 3.8, "Voronoi_volume_A3": 13.7}, "nearest_atom_to_that_site_now_A": 2.64, "W_to_that_A": 5.33, "over_the_lowest_form_eV": {"r²SCAN": 0.0}}, {"form": "B", "W": {"neighbours_A": {"Rh": [2.67, 2.67, 2.67, 2.67, 2.67, 2.67, 2.67, 2.67, 2.67, 2.67, 2.67, 2.67]}, "next_atom_beyond_those_A": 3.8, "Voronoi_volume_A3": 13.5, "from_the_nearest_Rh_site_A": 0.0, "Bader_charge_e": 1.19}, "emptiest_Rh_site_before_it_was_emptied": {"neighbours_A": {"Rh": [2.69, 2.69, 2.69, 2.69, 2.69, 2.69, 2.69, 2.69, 2.69, 2.69, 2.69, 2.69]}, "next_atom_beyond_those_A": 3.8, "Voronoi_volume_A3": 13.7}, "nearest_atom_to_that_site_now_A": 2.63, "W_to_that_A": 7.11, "over_the_lowest_form_eV": {"r²SCAN": 0.05}}, {"form": "C", "W": {"neighbours_A": {"Rh": [2.62, 2.62, 2.62, 2.62, 2.67, 2.67, 2.67, 2.69, 2.69, 2.69, 2.69]}, "next_atom_beyond_those_A": 3.75, "Voronoi_volume_A3": 14.3, "from_the_nearest_Rh_site_A": 0.04, "Bader_charge_e": 1.18}, "emptiest_Rh_site_before_it_was_emptied": {"neighbours_A": {"Rh": [2.69, 2.69, 2.69, 2.69, 2.69, 2.69, 2.69, 2.69, 2.69, 2.69, 2.69, 2.69]}, "next_atom_beyond_those_A": 3.8, "Voronoi_volume_A3": 13.7}, "nearest_atom_to_that_site_now_A": 2.62, "W_to_that_A": 2.65, "over_the_lowest_form_eV": {"r²SCAN": 0.16}}], "lowest_form_over_the_lowest_state_of_W_here_eV": {"r²SCAN": 1.73, "PBEsol": 1.96, "RPBE": 1.62}, "main_hops": [{"hop": 1, "between_forms": ["C", "C"], "atoms_that_move_A": [["W", 2.61]], "W_at_the_top": {"neighbours_A": {"Rh": [2.43, 2.43, 2.43, 2.43, 2.89, 2.89, 2.91, 2.91]}, "next_atom_beyond_those_A": 3.53, "Voronoi_volume_A3": 16.9, "Bader_charge_e": 1.17}, "top_over_its_two_ends_eV": {"r²SCAN": [2.28, 2.28]}, "top_over_the_lowest_form_eV": {"r²SCAN": 2.44}}], "lowest_route_in_any_direction": {"hops_in_a_repeat": 4, "repeat_A": 2.69, "highest_hop": 1, "migration_barrier_eV": {"r²SCAN": 2.44, "PBEsol": 2.48, "RPBE": 2.28}}}, {"defect": "W as an interstitial, or on a site beside an interstitial Rh atom", "not_calculated": "The learned potential put this defect's forms, and any routes that it found, over 1 eV above another's."}], "at_the_interface": [{"defect": "W on a site", "searched": {"PET-MAD": {"starts": 20, "forms": 5}, "r²SCAN": {"forms": 4}}, "forms": [{"form": "A", "W": {"height_A": -3.11, "neighbours_A": {"Rh": [2.62, 2.62, 2.62, 2.66, 2.66, 2.66, 2.66, 2.66, 2.66, 2.69, 2.69, 2.7]}, "next_atom_beyond_those_A": 3.81, "Voronoi_volume_A3": 13.3, "from_the_nearest_Rh_site_A": 0.04, "moment_muB": -0.0}, "over_the_lowest_form_eV": {"r²SCAN": 0.0}}, {"form": "B", "W": {"height_A": -3.1, "neighbours_A": {"Rh": [2.66, 2.66, 2.66, 2.66, 2.66, 2.66, 2.67, 2.67, 2.67, 2.71, 2.71, 2.71]}, "next_atom_beyond_those_A": 3.7, "Voronoi_volume_A3": 13.6, "from_the_nearest_Rh_site_A": 0.03, "moment_muB": 0.0}, "over_the_lowest_form_eV": {"r²SCAN": 0.07}}], "lowest_form_over_the_lowest_state_of_W_here_eV": {"r²SCAN": 0.0, "PBEsol": 0.0, "RPBE": 0.0}}, {"defect": "W in place of Rh, with one Rh vacancy", "searched": {"PET-MAD": {"starts": 82, "forms": 69, "paths": 97}, "r²SCAN": {"forms": 13, "paths": 3, "further_tops_looked_at": 1}}, "forms": [{"form": "A", "W": {"height_A": -3.07, "neighbours_A": {"Rh": [2.57, 2.61, 2.61, 2.63, 2.64, 2.67, 2.68, 2.69, 2.69, 2.71, 2.72]}, "next_atom_beyond_those_A": 3.74, "Voronoi_volume_A3": 14.3, "from_the_nearest_Rh_site_A": 0.1, "Bader_charge_e": 1.2, "moment_muB": -0.0}, "emptiest_Rh_site_before_it_was_emptied": {"height_A": -0.97, "neighbours_A": {"O": [2.33], "Al": [2.54], "Rh": [2.61, 2.61, 2.62, 2.62, 2.66, 2.67, 2.71, 2.84, 2.84]}, "next_atom_beyond_those_A": 3.47, "Voronoi_volume_A3": 13.5}, "nearest_atom_to_that_site_now_A": 2.32, "W_to_that_A": 2.57, "host_atoms_well_off_their_sites": 1, "over_the_lowest_form_eV": {"r²SCAN": 0.0}}, {"form": "B", "W": {"height_A": -1.13, "neighbours_A": {"O": [2.31], "Rh": [2.46, 2.5, 2.53, 2.55, 2.62, 2.7, 2.8, 2.93], "Al": [2.74]}, "next_atom_beyond_those_A": 3.53, "Voronoi_volume_A3": 14.1, "from_the_nearest_Rh_site_A": 0.21, "Bader_charge_e": 1.23, "moment_muB": -0.0}, "emptiest_Rh_site_before_it_was_emptied": {"height_A": -3.15, "neighbours_A": {"Rh": [2.66, 2.66, 2.66, 2.67, 2.67, 2.67, 2.69, 2.69, 2.69, 2.69, 2.69, 2.69]}, "next_atom_beyond_those_A": 3.79, "Voronoi_volume_A3": 13.5}, "nearest_atom_to_that_site_now_A": 2.45, "W_to_that_A": 2.45, "host_atoms_well_off_their_sites": 1, "over_the_lowest_form_eV": {"r²SCAN": 1.39}}], "main_hops": [{"hop": 1, "between_forms": ["B", "A"], "atoms_that_move_A": [["W", 2.36]], "W_at_the_top": {"height_A": -1.92, "neighbours_A": {"Rh": [2.4, 2.43, 2.44, 2.44]}, "next_atom_beyond_those_A": 2.81, "Voronoi_volume_A3": 16.6, "Bader_charge_e": 1.13, "moment_muB": -0.01}, "top_over_its_two_ends_eV": {"r²SCAN": [0.87, 2.26]}, "top_over_the_lowest_form_eV": {"r²SCAN": 2.26}}], "lowest_route_along_[-101]": {"hops_in_a_repeat": 17, "repeat_A": {"[-101]": 4.03, "[1-21]": 2.33}, "highest_hop": 1, "migration_barrier_eV": {"r²SCAN": 2.26, "PBEsol": 2.37, "RPBE": 2.14}}, "lowest_route_along_[1-21]": {"hops_in_a_repeat": 17, "repeat_A": {"[-101]": 4.03, "[1-21]": 2.33}, "highest_hop": 1, "migration_barrier_eV": {"r²SCAN": 2.26, "PBEsol": 2.37, "RPBE": 2.14}}}, {"defect": "W as an interstitial, or on a site beside an interstitial Rh atom", "not_calculated": "The learned potential put this defect's forms, and any routes that it found, over 1 eV above another's."}], "no_result": "These searches give no activation energy along the interface, since its energies there include the clean cell's own gain.", "run_times": ["search for forms and paths on the learned potential PET-MAD, 13 runs (107 to 164 atoms): 3 to 2,381 s each on 8 vCPUs (AMD EPYC, Intel Xeon).", "search for forms and paths on the learned potential PET-MAD, 2 runs (163 to 165 atoms): 1,447 to 3,181 s each on 16 vCPUs (AMD EPYC, Intel Xeon).", "r²SCAN relaxations of forms, paths and saddles in the DFT code, 18 runs (163 to 164 atoms): 232 to 1,388 s each on 16 vCPUs (AMD EPYC, AMD EPYC 9755, Intel Xeon, Intel Xeon 6975P-C, Intel Xeon Platinum 8259CL).", "r²SCAN single point, with a search for lower electronic states, in the DFT code, 6 runs (108 to 164 atoms): 43 to 111 s each on one H100.", "PBEsol stresses of the perfect crystal, for its lattice, in the DFT code (1 atoms): 6 s on 16 vCPUs (AMD EPYC).", "PBEsol single point, with a search for lower electronic states, in the DFT code, 8 runs (107 to 164 atoms): 22 to 35 s each on one H100.", "RPBE stresses of the perfect crystal, for its lattice, in the DFT code (1 atoms): 5 s on 16 vCPUs (AMD EPYC).", "RPBE single point, with a search for lower electronic states, in the DFT code, 8 runs (107 to 164 atoms): 24 to 37 s each on one H100.", "r²SCAN single point, with a search for lower electronic states, in the DFT code, 2 runs (108 to 164 atoms): 37 to 96 s each on one H200.", "PBEsol single point, with a search for lower electronic states, in the DFT code (164 atoms): 34 s on one H200.", "RPBE single point, with a search for lower electronic states, in the DFT code (164 atoms): 40 s on one H200.", "r²SCAN relaxations of forms, paths and saddles in the DFT code, 5 runs (107 to 108 atoms): 336 to 1,965 s each on 8 vCPUs (AMD EPYC, Intel Xeon).", "r²SCAN single point, with a search for lower electronic states, in the DFT code, 4 runs (107 atoms): 432 to 608 s each on 16 vCPUs (AMD EPYC, Intel Xeon 6975P-C)."]}